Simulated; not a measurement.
{"series": "Adsorption of trimethylsilyl compounds, Me3SiX, on a free monolayer of WSe₂", "what_changes": "the group X", "about": "These values are gathered from the members' own records, and the series may have further members that aren't given here. A pair of members is compared in the methods that have both. The methods disagree on it if two put it in opposite orders, each by more than any stated margin, and it's otherwise too close to tell if one is within that margin. Signs are counted likewise. A percentage is null where the mean size is within the margin. Agreement between methods doesn't show that they're right.", "quantities": [{"quantity": "adsorption energy, in eV", "methods_and_checks": ["Plane-wave PAW DFT, with one adsorbate in a periodic slab's cell. A learned potential proposed the poses, r²SCAN+rVV10 relaxed the best, and the other functionals took its lowest structure, which they relaxed again on metals and left as it was elsewhere, so another form may be lower in them. Each value is for the lowest structure found in which the adsorbate stays whole, counted from the clean slab and the free adsorbate, and is negative for binding. A member that reacted in every start, or in effect in its lowest structure, is missing. Reactions weren't searched for and no barrier was calculated, so a member with no remark on a lower product may be only metastable too. Members can also differ in their cell, as each one's coverage shows, and unlike surfaces in their slab's thickness and in how fully they're ended."], "members": [{"member": "SiHMe3", "note": "0.7 per nm²; no bond to the surface; its class is unchecked against measurements", "r²SCAN+rVV10": -0.33, "rev-vdW-DF2": -0.32, "RPBE-D3": -0.44, "HSE06-D3": -0.57, "ωB97M-V": -0.42}, {"member": "SiMe4", "note": "0.7 per nm²; no bond to the surface; its class is unchecked against measurements", "r²SCAN+rVV10": -0.35, "rev-vdW-DF2": -0.33, "RPBE-D3": -0.46, "HSE06-D3": -0.58, "ωB97M-V": -0.43}, {"member": "SiMe3Cl", "note": "0.7 per nm²; no bond to the surface; its class is unchecked against measurements", "r²SCAN+rVV10": -0.37, "rev-vdW-DF2": -0.36, "RPBE-D3": -0.46, "HSE06-D3": -0.62, "ωB97M-V": -0.46}, {"member": "SiMe3(NMe2)", "note": "0.7 per nm²; no bond to the surface; its class is unchecked against measurements", "r²SCAN+rVV10": -0.53, "rev-vdW-DF2": -0.5, "RPBE-D3": -0.65, "HSE06-D3": -0.82, "ωB97M-V": -0.66}, {"member": "SiMe3(NHSiMe3)", "note": "0.7 per nm²; no bond to the surface; its class is unchecked against measurements", "r²SCAN+rVV10": -0.53, "rev-vdW-DF2": -0.51, "RPBE-D3": -0.7, "HSE06-D3": -0.92, "ωB97M-V": -0.66}], "agreement": {"margin": 0.05, "all methods": {"on_each_member's_sign": {"agree": 5, "disagree": 0}, "on_each_pair's_order": {"agree": 6, "disagree": 0, "too_close_to_tell": 4}}, "rev-vdW-DF2 against r²SCAN+rVV10": {"on_each_member's_sign": {"agree": 5, "disagree": 0}, "on_each_pair's_order": {"agree": 6, "disagree": 0, "too_close_to_tell": 4}, "mean_difference": 0.018, "mean_absolute_difference_as_percent_of_the_mean_size": 4.3, "mean_absolute_difference_in_changes_between_members_as_percent_of_their_mean_size": 8.6}, "RPBE-D3 against r²SCAN+rVV10": {"on_each_member's_sign": {"agree": 5, "disagree": 0}, "on_each_pair's_order": {"agree": 6, "disagree": 0, "too_close_to_tell": 4}, "mean_difference": -0.12, "mean_absolute_difference_as_percent_of_the_mean_size": 28.4, "mean_absolute_difference_in_changes_between_members_as_percent_of_their_mean_size": 29.3}, "HSE06-D3 against r²SCAN+rVV10": {"on_each_member's_sign": {"agree": 5, "disagree": 0}, "on_each_pair's_order": {"agree": 6, "disagree": 0, "too_close_to_tell": 4}, "mean_difference": -0.28, "mean_absolute_difference_as_percent_of_the_mean_size": 66.4, "mean_absolute_difference_in_changes_between_members_as_percent_of_their_mean_size": 63.8}, "ωB97M-V against r²SCAN+rVV10": {"on_each_member's_sign": {"agree": 5, "disagree": 0}, "on_each_pair's_order": {"agree": 6, "disagree": 0, "too_close_to_tell": 4}, "mean_difference": -0.104, "mean_absolute_difference_as_percent_of_the_mean_size": 24.6, "mean_absolute_difference_in_changes_between_members_as_percent_of_their_mean_size": 24.1}}}]}